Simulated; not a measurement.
{"series": "On GaF₃(01-12) at its fivefold site, one Ga atom takes 1 of a neutral base", "what_changes": "the ligand", "about": "These values are gathered from the members' own records, and the series may have further members that aren't given here. A pair of members is compared in the methods that have both. The methods disagree on it if two put it in opposite orders, each by more than any stated margin, and it's otherwise too close to tell if one is within that margin. Signs are counted likewise. A percentage is null where the mean size is within the margin. Agreement between methods doesn't show that they're right.", "quantities": [{"quantity": "the energy to take up the last ligand, in eV", "methods_and_checks": ["A model of a step in thermal atomic layer etching. Materials and reagents are varied systematically, so this pair needn't be a known or workable etch. Each value is the energy of its equation's right side less the left, so a large positive one is a very unfavourable step. What isn't in square brackets is a gas. Each gas is the one written molecule, though some would condense or form dimers, as those of Al and Ga do strongly. Plane-wave PAW DFT, with no zero-point terms. Learned potentials proposed the structures, r²SCAN+rVV10 converged them, and any other method is a single point on those. RPBE has no dispersion term, so can put a state that dispersion binds, as it does a large adsorbed molecule, far too high. This sort of step hasn't been checked against measurements on surfaces. With two or more ligands on the atom, one search alone can miss a far lower form. "], "members": [{"member": "CH₃CN", "note": "[surface] + CH₃CN → [Ga with 1 CH₃CN].", "r²SCAN+rVV10": -1.9, "HSE06-D3(BJ)": -1.75, "rev-vdW-DF2": -1.65, "RPBE": -0.96, "ωB97M-V": -1.83}, {"member": "CO", "note": "[surface] + CO → [Ga with 1 CO].", "r²SCAN+rVV10": -1.0, "HSE06-D3(BJ)": -0.84, "rev-vdW-DF2": -0.82, "RPBE": -0.33, "ωB97M-V": -0.87}, {"member": "DME", "note": "[surface] + DME → [Ga with 1 DME]. With 1 DME, 1 of the surface's own F has gone to a new site, and that state's energy includes this, on which the methods can differ much. DME is 1,2-dimethoxyethane.", "r²SCAN+rVV10": -2.55, "HSE06-D3(BJ)": -2.1, "rev-vdW-DF2": -1.98, "RPBE": -0.23, "ωB97M-V": -2.51}, {"member": "NH₃", "note": "[surface] + NH₃ → [Ga with 1 NH₃].", "r²SCAN+rVV10": -2.54, "HSE06-D3(BJ)": -2.41, "rev-vdW-DF2": -2.3, "RPBE": -1.66, "ωB97M-V": -2.46}, {"member": "NMe₃", "note": "[surface] + NMe₃ → [Ga with 1 NMe₃]. NMe₃ is trimethylamine.", "r²SCAN+rVV10": -2.11, "HSE06-D3(BJ)": -1.86, "rev-vdW-DF2": -1.79, "RPBE": -0.52, "ωB97M-V": -2.07}, {"member": "N₂H₄", "note": "[surface] + N₂H₄ → [Ga with 1 N₂H₄].", "r²SCAN+rVV10": -2.63, "HSE06-D3(BJ)": -2.44, "rev-vdW-DF2": -2.38, "RPBE": -1.59, "ωB97M-V": -2.51}, {"member": "PEt₃", "note": "[surface] + PEt₃ → [Ga with 1 PEt₃]. PEt₃ is triethylphosphine. By a learned potential, the surface with 1 PEt₃ on its Ga atom is metastable by about 0.2 eV.", "r²SCAN+rVV10": -2.6, "HSE06-D3(BJ)": -2.44, "rev-vdW-DF2": -2.29, "RPBE": -0.89, "ωB97M-V": -2.48}, {"member": "PMe₃", "note": "[surface] + PMe₃ → [Ga with 1 PMe₃]. PMe₃ is trimethylphosphine.", "r²SCAN+rVV10": -2.66, "HSE06-D3(BJ)": -2.53, "rev-vdW-DF2": -2.37, "RPBE": -1.23, "ωB97M-V": -2.53}, {"member": "THF", "note": "[surface] + THF → [Ga with 1 THF]. THF is tetrahydrofuran.", "r²SCAN+rVV10": -1.98, "HSE06-D3(BJ)": -1.73, "rev-vdW-DF2": -1.64, "RPBE": -0.55, "ωB97M-V": -1.95}, {"member": "TMEDA", "note": "[surface] + TMEDA → [Ga with 1 TMEDA]. With 1 TMEDA, 1 of the surface's own F has gone to a new site, and that state's energy includes this, on which the methods can differ much. TMEDA is tetramethylethylenediamine.", "r²SCAN+rVV10": -3.34, "HSE06-D3(BJ)": -2.89, "rev-vdW-DF2": -2.76, "RPBE": -0.45, "ωB97M-V": -3.3}, {"member": "en", "note": "[surface] + en → [Ga with 1 en]. With 1 en, 1 of the surface's own F has gone to a new site, and that state's energy includes this, on which the methods can differ much. en is ethylenediamine.", "r²SCAN+rVV10": -4.13, "HSE06-D3(BJ)": -3.85, "rev-vdW-DF2": -3.71, "RPBE": -2.24, "ωB97M-V": -4.02}, {"member": "py", "note": "[surface] + pyridine → [Ga with 1 py]. py is pyridine.", "r²SCAN+rVV10": -2.3, "HSE06-D3(BJ)": -2.13, "rev-vdW-DF2": -2.03, "RPBE": -1.03, "ωB97M-V": -2.24}], "agreement": {"margin": 0.03, "all methods but RPBE": {"on_each_member's_sign": {"agree": 12, "disagree": 0}, "on_each_pair's_order": {"agree": 56, "disagree": 2, "too_close_to_tell": 8}}, "all methods": {"on_each_member's_sign": {"agree": 12, "disagree": 0}, "on_each_pair's_order": {"agree": 39, "disagree": 22, "too_close_to_tell": 5}}, "HSE06-D3(BJ) against r²SCAN+rVV10": {"on_each_member's_sign": {"agree": 12, "disagree": 0}, "on_each_pair's_order": {"agree": 59, "disagree": 0, "too_close_to_tell": 7}, "mean_difference": 0.231, "mean_absolute_difference_as_percent_of_the_mean_size": 9.3, "mean_absolute_difference_in_changes_between_members_as_percent_of_their_mean_size": 14.5}, "rev-vdW-DF2 against r²SCAN+rVV10": {"on_each_member's_sign": {"agree": 12, "disagree": 0}, "on_each_pair's_order": {"agree": 60, "disagree": 1, "too_close_to_tell": 5}, "mean_difference": 0.335, "mean_absolute_difference_as_percent_of_the_mean_size": 13.5, "mean_absolute_difference_in_changes_between_members_as_percent_of_their_mean_size": 16.5}, "ωB97M-V against r²SCAN+rVV10": {"on_each_member's_sign": {"agree": 12, "disagree": 0}, "on_each_pair's_order": {"agree": 59, "disagree": 0, "too_close_to_tell": 7}, "mean_difference": 0.0808, "mean_absolute_difference_as_percent_of_the_mean_size": 3.3, "mean_absolute_difference_in_changes_between_members_as_percent_of_their_mean_size": 5.4}, "RPBE against r²SCAN+rVV10": {"on_each_member's_sign": {"agree": 12, "disagree": 0}, "on_each_pair's_order": {"agree": 42, "disagree": 20, "too_close_to_tell": 4}, "mean_difference": 1.5, "mean_absolute_difference_as_percent_of_the_mean_size": 60.7, "mean_absolute_difference_in_changes_between_members_as_percent_of_their_mean_size": 86.8}}}, {"quantity": "the energy for the atom to leave with its ligands, in eV", "methods_and_checks": ["A model of a step in thermal atomic layer etching. Materials and reagents are varied systematically, so this pair needn't be a known or workable etch. Each value is the energy of its equation's right side less the left, so a large positive one is a very unfavourable step. What isn't in square brackets is a gas. Each gas is the one written molecule, though some would condense or form dimers, as those of Al and Ga do strongly. Plane-wave PAW DFT, with no zero-point terms. Learned potentials proposed the structures, r²SCAN+rVV10 converged them, and any other method is a single point on those. RPBE has no dispersion term, so can put a state that dispersion binds, as it does a large adsorbed molecule, far too high. This sort of step hasn't been checked against measurements on surfaces. With two or more ligands on the atom, one search alone can miss a far lower form. "], "members": [{"member": "CH₃CN", "note": "[Ga with 1 CH₃CN] → [vacancy] + GaF₃(CH₃CN). In r²SCAN+rVV10 the vacancy can heal by 1.1 eV.", "r²SCAN+rVV10": 5.39, "HSE06-D3(BJ)": 4.78, "rev-vdW-DF2": 4.29, "RPBE": 2.37, "ωB97M-V": 5.18}, {"member": "CO", "note": "[Ga with 1 CO] → [vacancy] + GaF₃(CO). In r²SCAN+rVV10 the vacancy can heal by 1.1 eV.", "r²SCAN+rVV10": 5.14, "HSE06-D3(BJ)": 4.53, "rev-vdW-DF2": 4.07, "RPBE": 2.28, "ωB97M-V": 4.9}, {"member": "DME", "note": "[Ga with 1 DME] → [vacancy] + GaF₃(DME). With 1 DME, 1 of the surface's own F has gone to a new site, and that state's energy includes this, on which the methods can differ much. In r²SCAN+rVV10 the vacancy can heal by 1.1 eV.", "r²SCAN+rVV10": 5.71, "HSE06-D3(BJ)": 4.98, "rev-vdW-DF2": 4.43, "RPBE": 1.83, "ωB97M-V": 5.53}, {"member": "NH₃", "note": "[Ga with 1 NH₃] → [vacancy] + GaF₃(NH₃). In r²SCAN+rVV10 the vacancy can heal by 1.1 eV.", "r²SCAN+rVV10": 5.57, "HSE06-D3(BJ)": 4.98, "rev-vdW-DF2": 4.49, "RPBE": 2.64, "ωB97M-V": 5.34}, {"member": "NMe₃", "note": "[Ga with 1 NMe₃] → [vacancy] + GaF₃(NMe₃). In r²SCAN+rVV10 the vacancy can heal by 1.1 eV.", "r²SCAN+rVV10": 4.83, "HSE06-D3(BJ)": 4.21, "rev-vdW-DF2": 3.73, "RPBE": 1.45, "ωB97M-V": 4.66}, {"member": "N₂H₄", "note": "[Ga with 1 N₂H₄] → [vacancy] + GaF₃(N₂H₄). In r²SCAN+rVV10 the vacancy can heal by 1.1 eV.", "r²SCAN+rVV10": 5.59, "HSE06-D3(BJ)": 4.99, "rev-vdW-DF2": 4.53, "RPBE": 2.59, "ωB97M-V": 5.35}, {"member": "PEt₃", "note": "[Ga with 1 PEt₃] → [vacancy] + GaF₃(PEt₃). By a learned potential, the surface with 1 PEt₃ on its Ga atom is metastable by about 0.2 eV. In r²SCAN+rVV10 the vacancy can heal by 1.1 eV.", "r²SCAN+rVV10": 5.36, "HSE06-D3(BJ)": 4.74, "rev-vdW-DF2": 4.24, "RPBE": 1.72, "ωB97M-V": 5.18}, {"member": "PMe₃", "note": "[Ga with 1 PMe₃] → [vacancy] + GaF₃(PMe₃). In r²SCAN+rVV10 the vacancy can heal by 1.1 eV.", "r²SCAN+rVV10": 5.57, "HSE06-D3(BJ)": 4.98, "rev-vdW-DF2": 4.46, "RPBE": 2.13, "ωB97M-V": 5.38}, {"member": "THF", "note": "[Ga with 1 THF] → [vacancy] + GaF₃(THF). In r²SCAN+rVV10 the vacancy can heal by 1.1 eV.", "r²SCAN+rVV10": 5.2, "HSE06-D3(BJ)": 4.6, "rev-vdW-DF2": 4.07, "RPBE": 1.95, "ωB97M-V": 5.03}, {"member": "TMEDA", "note": "[Ga with 1 TMEDA] → [vacancy] + GaF₃(TMEDA). With 1 TMEDA, 1 of the surface's own F has gone to a new site, and that state's energy includes this, on which the methods can differ much. In r²SCAN+rVV10 the vacancy can heal by 1.1 eV.", "r²SCAN+rVV10": 5.73, "HSE06-D3(BJ)": 5.02, "rev-vdW-DF2": 4.47, "RPBE": 1.45, "ωB97M-V": 5.58}, {"member": "en", "note": "[Ga with 1 en] → [vacancy] + GaF₃(en). With 1 en, 1 of the surface's own F has gone to a new site, and that state's energy includes this, on which the methods can differ much. In r²SCAN+rVV10 the vacancy can heal by 1.1 eV.", "r²SCAN+rVV10": 6.72, "HSE06-D3(BJ)": 6.07, "rev-vdW-DF2": 5.54, "RPBE": 3.09, "ωB97M-V": 6.51}, {"member": "py", "note": "[Ga with 1 py] → [vacancy] + GaF₃(py). In r²SCAN+rVV10 the vacancy can heal by 1.1 eV.", "r²SCAN+rVV10": 5.19, "HSE06-D3(BJ)": 4.59, "rev-vdW-DF2": 4.09, "RPBE": 1.97, "ωB97M-V": 5.0}], "agreement": {"margin": 0.03, "all methods but RPBE": {"on_each_member's_sign": {"agree": 12, "disagree": 0}, "on_each_pair's_order": {"agree": 52, "disagree": 3, "too_close_to_tell": 11}}, "all methods": {"on_each_member's_sign": {"agree": 12, "disagree": 0}, "on_each_pair's_order": {"agree": 37, "disagree": 25, "too_close_to_tell": 4}}, "HSE06-D3(BJ) against r²SCAN+rVV10": {"on_each_member's_sign": {"agree": 12, "disagree": 0}, "on_each_pair's_order": {"agree": 56, "disagree": 0, "too_close_to_tell": 10}, "mean_difference": -0.627, "mean_absolute_difference_as_percent_of_the_mean_size": 11.4, "mean_absolute_difference_in_changes_between_members_as_percent_of_their_mean_size": 9.6}, "rev-vdW-DF2 against r²SCAN+rVV10": {"on_each_member's_sign": {"agree": 12, "disagree": 0}, "on_each_pair's_order": {"agree": 52, "disagree": 3, "too_close_to_tell": 11}, "mean_difference": -1.13, "mean_absolute_difference_as_percent_of_the_mean_size": 20.6, "mean_absolute_difference_in_changes_between_members_as_percent_of_their_mean_size": 15.5}, "ωB97M-V against r²SCAN+rVV10": {"on_each_member's_sign": {"agree": 12, "disagree": 0}, "on_each_pair's_order": {"agree": 60, "disagree": 0, "too_close_to_tell": 6}, "mean_difference": -0.197, "mean_absolute_difference_as_percent_of_the_mean_size": 3.6, "mean_absolute_difference_in_changes_between_members_as_percent_of_their_mean_size": 7.0}, "RPBE against r²SCAN+rVV10": {"on_each_member's_sign": {"agree": 12, "disagree": 0}, "on_each_pair's_order": {"agree": 37, "disagree": 22, "too_close_to_tell": 7}, "mean_difference": -3.38, "mean_absolute_difference_as_percent_of_the_mean_size": 61.4, "mean_absolute_difference_in_changes_between_members_as_percent_of_their_mean_size": 100.0}}}, {"quantity": "the energy of the whole removal from this site, in eV", "methods_and_checks": ["A model of a step in thermal atomic layer etching. Materials and reagents are varied systematically, so this pair needn't be a known or workable etch. Each value is the energy of its equation's right side less the left, so a large positive one is a very unfavourable step. What isn't in square brackets is a gas. Each gas is the one written molecule, though some would condense or form dimers, as those of Al and Ga do strongly. Plane-wave PAW DFT, with no zero-point terms. Learned potentials proposed the structures, r²SCAN+rVV10 converged them, and any other method is a single point on those. RPBE has no dispersion term, so can put a state that dispersion binds, as it does a large adsorbed molecule, far too high. This sort of step hasn't been checked against measurements on surfaces. With two or more ligands on the atom, one search alone can miss a far lower form. "], "members": [{"member": "CH₃CN", "note": "[surface] + CH₃CN → [vacancy] + GaF₃(CH₃CN). In r²SCAN+rVV10 the vacancy can heal by 1.1 eV.", "r²SCAN+rVV10": 3.49, "HSE06-D3(BJ)": 3.03, "rev-vdW-DF2": 2.64, "RPBE": 1.41, "ωB97M-V": 3.35}, {"member": "CO", "note": "[surface] + CO → [vacancy] + GaF₃(CO). In r²SCAN+rVV10 the vacancy can heal by 1.1 eV.", "r²SCAN+rVV10": 4.14, "HSE06-D3(BJ)": 3.68, "rev-vdW-DF2": 3.24, "RPBE": 1.94, "ωB97M-V": 4.04}, {"member": "DME", "note": "[surface] + DME → [vacancy] + GaF₃(DME). In r²SCAN+rVV10 the vacancy can heal by 1.1 eV.", "r²SCAN+rVV10": 3.16, "HSE06-D3(BJ)": 2.88, "rev-vdW-DF2": 2.45, "RPBE": 1.61, "ωB97M-V": 3.02}, {"member": "NH₃", "note": "[surface] + NH₃ → [vacancy] + GaF₃(NH₃). In r²SCAN+rVV10 the vacancy can heal by 1.1 eV.", "r²SCAN+rVV10": 3.02, "HSE06-D3(BJ)": 2.58, "rev-vdW-DF2": 2.19, "RPBE": 0.98, "ωB97M-V": 2.89}, {"member": "NMe₃", "note": "[surface] + NMe₃ → [vacancy] + GaF₃(NMe₃). In r²SCAN+rVV10 the vacancy can heal by 1.1 eV.", "r²SCAN+rVV10": 2.72, "HSE06-D3(BJ)": 2.35, "rev-vdW-DF2": 1.94, "RPBE": 0.93, "ωB97M-V": 2.58}, {"member": "N₂H₄", "note": "[surface] + N₂H₄ → [vacancy] + GaF₃(N₂H₄). In r²SCAN+rVV10 the vacancy can heal by 1.1 eV.", "r²SCAN+rVV10": 2.96, "HSE06-D3(BJ)": 2.55, "rev-vdW-DF2": 2.14, "RPBE": 0.99, "ωB97M-V": 2.84}, {"member": "PEt₃", "note": "[surface] + PEt₃ → [vacancy] + GaF₃(PEt₃). In r²SCAN+rVV10 the vacancy can heal by 1.1 eV.", "r²SCAN+rVV10": 2.76, "HSE06-D3(BJ)": 2.3, "rev-vdW-DF2": 1.96, "RPBE": 0.83, "ωB97M-V": 2.7}, {"member": "PMe₃", "note": "[surface] + PMe₃ → [vacancy] + GaF₃(PMe₃). In r²SCAN+rVV10 the vacancy can heal by 1.1 eV.", "r²SCAN+rVV10": 2.91, "HSE06-D3(BJ)": 2.44, "rev-vdW-DF2": 2.09, "RPBE": 0.9, "ωB97M-V": 2.85}, {"member": "THF", "note": "[surface] + THF → [vacancy] + GaF₃(THF). In r²SCAN+rVV10 the vacancy can heal by 1.1 eV.", "r²SCAN+rVV10": 3.23, "HSE06-D3(BJ)": 2.87, "rev-vdW-DF2": 2.44, "RPBE": 1.4, "ωB97M-V": 3.08}, {"member": "TMEDA", "note": "[surface] + TMEDA → [vacancy] + GaF₃(TMEDA). In r²SCAN+rVV10 the vacancy can heal by 1.1 eV.", "r²SCAN+rVV10": 2.39, "HSE06-D3(BJ)": 2.13, "rev-vdW-DF2": 1.71, "RPBE": 1.0, "ωB97M-V": 2.28}, {"member": "en", "note": "[surface] + en → [vacancy] + GaF₃(en). In r²SCAN+rVV10 the vacancy can heal by 1.1 eV.", "r²SCAN+rVV10": 2.59, "HSE06-D3(BJ)": 2.22, "rev-vdW-DF2": 1.83, "RPBE": 0.85, "ωB97M-V": 2.49}, {"member": "py", "note": "[surface] + pyridine → [vacancy] + GaF₃(py). In r²SCAN+rVV10 the vacancy can heal by 1.1 eV.", "r²SCAN+rVV10": 2.89, "HSE06-D3(BJ)": 2.46, "rev-vdW-DF2": 2.06, "RPBE": 0.95, "ωB97M-V": 2.75}], "agreement": {"margin": 0.03, "all methods but RPBE": {"on_each_member's_sign": {"agree": 12, "disagree": 0}, "on_each_pair's_order": {"agree": 61, "disagree": 1, "too_close_to_tell": 4}}, "all methods": {"on_each_member's_sign": {"agree": 12, "disagree": 0}, "on_each_pair's_order": {"agree": 48, "disagree": 9, "too_close_to_tell": 9}}, "HSE06-D3(BJ) against r²SCAN+rVV10": {"on_each_member's_sign": {"agree": 12, "disagree": 0}, "on_each_pair's_order": {"agree": 62, "disagree": 1, "too_close_to_tell": 3}, "mean_difference": -0.398, "mean_absolute_difference_as_percent_of_the_mean_size": 13.2, "mean_absolute_difference_in_changes_between_members_as_percent_of_their_mean_size": 15.9}, "rev-vdW-DF2 against r²SCAN+rVV10": {"on_each_member's_sign": {"agree": 12, "disagree": 0}, "on_each_pair's_order": {"agree": 63, "disagree": 0, "too_close_to_tell": 3}, "mean_difference": -0.797, "mean_absolute_difference_as_percent_of_the_mean_size": 26.4, "mean_absolute_difference_in_changes_between_members_as_percent_of_their_mean_size": 13.6}, "ωB97M-V against r²SCAN+rVV10": {"on_each_member's_sign": {"agree": 12, "disagree": 0}, "on_each_pair's_order": {"agree": 64, "disagree": 0, "too_close_to_tell": 2}, "mean_difference": -0.116, "mean_absolute_difference_as_percent_of_the_mean_size": 3.8, "mean_absolute_difference_in_changes_between_members_as_percent_of_their_mean_size": 6.9}, "RPBE against r²SCAN+rVV10": {"on_each_member's_sign": {"agree": 12, "disagree": 0}, "on_each_pair's_order": {"agree": 49, "disagree": 8, "too_close_to_tell": 9}, "mean_difference": -1.87, "mean_absolute_difference_as_percent_of_the_mean_size": 62.0, "mean_absolute_difference_in_changes_between_members_as_percent_of_their_mean_size": 51.9}}}, {"quantity": "the energy of the whole removal from the bulk crystal, in eV", "methods_and_checks": ["A model of a step in thermal atomic layer etching. Materials and reagents are varied systematically, so this pair needn't be a known or workable etch. Each value is the energy of its equation's right side less the left, so a large positive one is a very unfavourable step. What isn't in square brackets is a gas. Each gas is the one written molecule, though some would condense or form dimers, as those of Al and Ga do strongly. Plane-wave PAW DFT, with no zero-point terms. Learned potentials proposed the structures, r²SCAN+rVV10 converged them, and any other method is a single point on those. RPBE has no dispersion term, so can put a state that dispersion binds, as it does a large adsorbed molecule, far too high. This sort of step hasn't been checked against measurements on surfaces. With two or more ligands on the atom, one search alone can miss a far lower form. "], "members": [{"member": "CH₃CN", "note": "[Ga's share of the crystal] + CH₃CN → GaF₃(CH₃CN).", "r²SCAN+rVV10": 1.66, "HSE06-D3(BJ)": 1.33, "rev-vdW-DF2": 1.12, "RPBE": 0.27, "ωB97M-V": 1.55}, {"member": "CO", "note": "[Ga's share of the crystal] + CO → GaF₃(CO).", "r²SCAN+rVV10": 2.31, "HSE06-D3(BJ)": 1.98, "rev-vdW-DF2": 1.72, "RPBE": 0.8, "ωB97M-V": 2.24}, {"member": "DME", "note": "[Ga's share of the crystal] + DME → GaF₃(DME).", "r²SCAN+rVV10": 1.33, "HSE06-D3(BJ)": 1.18, "rev-vdW-DF2": 0.93, "RPBE": 0.46, "ωB97M-V": 1.23}, {"member": "NH₃", "note": "[Ga's share of the crystal] + NH₃ → GaF₃(NH₃).", "r²SCAN+rVV10": 1.19, "HSE06-D3(BJ)": 0.87, "rev-vdW-DF2": 0.67, "RPBE": -0.16, "ωB97M-V": 1.09}, {"member": "NMe₃", "note": "[Ga's share of the crystal] + NMe₃ → GaF₃(NMe₃).", "r²SCAN+rVV10": 0.89, "HSE06-D3(BJ)": 0.65, "rev-vdW-DF2": 0.42, "RPBE": -0.21, "ωB97M-V": 0.79}, {"member": "N₂H₄", "note": "[Ga's share of the crystal] + N₂H₄ → GaF₃(N₂H₄).", "r²SCAN+rVV10": 1.13, "HSE06-D3(BJ)": 0.84, "rev-vdW-DF2": 0.63, "RPBE": -0.15, "ωB97M-V": 1.05}, {"member": "PEt₃", "note": "[Ga's share of the crystal] + PEt₃ → GaF₃(PEt₃).", "r²SCAN+rVV10": 0.93, "HSE06-D3(BJ)": 0.6, "rev-vdW-DF2": 0.44, "RPBE": -0.31, "ωB97M-V": 0.91}, {"member": "PMe₃", "note": "[Ga's share of the crystal] + PMe₃ → GaF₃(PMe₃).", "r²SCAN+rVV10": 1.08, "HSE06-D3(BJ)": 0.74, "rev-vdW-DF2": 0.57, "RPBE": -0.25, "ωB97M-V": 1.06}, {"member": "THF", "note": "[Ga's share of the crystal] + THF → GaF₃(THF).", "r²SCAN+rVV10": 1.4, "HSE06-D3(BJ)": 1.16, "rev-vdW-DF2": 0.92, "RPBE": 0.26, "ωB97M-V": 1.29}, {"member": "TMEDA", "note": "[Ga's share of the crystal] + TMEDA → GaF₃(TMEDA).", "r²SCAN+rVV10": 0.56, "HSE06-D3(BJ)": 0.43, "rev-vdW-DF2": 0.19, "RPBE": -0.15, "ωB97M-V": 0.49}, {"member": "en", "note": "[Ga's share of the crystal] + en → GaF₃(en).", "r²SCAN+rVV10": 0.76, "HSE06-D3(BJ)": 0.52, "rev-vdW-DF2": 0.32, "RPBE": -0.29, "ωB97M-V": 0.69}, {"member": "py", "note": "[Ga's share of the crystal] + pyridine → GaF₃(py).", "r²SCAN+rVV10": 1.06, "HSE06-D3(BJ)": 0.76, "rev-vdW-DF2": 0.54, "RPBE": -0.2, "ωB97M-V": 0.96}], "agreement": {"margin": 0.03, "all methods but RPBE": {"on_each_member's_sign": {"agree": 12, "disagree": 0}, "on_each_pair's_order": {"agree": 60, "disagree": 1, "too_close_to_tell": 5}}, "all methods": {"on_each_member's_sign": {"agree": 4, "disagree": 8}, "on_each_pair's_order": {"agree": 48, "disagree": 10, "too_close_to_tell": 8}}, "HSE06-D3(BJ) against r²SCAN+rVV10": {"on_each_member's_sign": {"agree": 12, "disagree": 0}, "on_each_pair's_order": {"agree": 62, "disagree": 1, "too_close_to_tell": 3}, "mean_difference": -0.27, "mean_absolute_difference_as_percent_of_the_mean_size": 22.7, "mean_absolute_difference_in_changes_between_members_as_percent_of_their_mean_size": 15.8}, "rev-vdW-DF2 against r²SCAN+rVV10": {"on_each_member's_sign": {"agree": 12, "disagree": 0}, "on_each_pair's_order": {"agree": 63, "disagree": 0, "too_close_to_tell": 3}, "mean_difference": -0.486, "mean_absolute_difference_as_percent_of_the_mean_size": 40.8, "mean_absolute_difference_in_changes_between_members_as_percent_of_their_mean_size": 13.8}, "ωB97M-V against r²SCAN+rVV10": {"on_each_member's_sign": {"agree": 12, "disagree": 0}, "on_each_pair's_order": {"agree": 63, "disagree": 0, "too_close_to_tell": 3}, "mean_difference": -0.0792, "mean_absolute_difference_as_percent_of_the_mean_size": 6.6, "mean_absolute_difference_in_changes_between_members_as_percent_of_their_mean_size": 6.8}, "RPBE against r²SCAN+rVV10": {"on_each_member's_sign": {"agree": 4, "disagree": 8}, "on_each_pair's_order": {"agree": 50, "disagree": 9, "too_close_to_tell": 7}, "mean_difference": -1.19, "mean_absolute_difference_as_percent_of_the_mean_size": 99.5, "mean_absolute_difference_in_changes_between_members_as_percent_of_their_mean_size": 51.5}}}]}